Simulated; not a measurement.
{"formula": "CsMgSbS3", "space_group": "P2_1/m", "property": "orbital make-up of the electronic states", "method": {"name": "r²SCAN+rVV10, with Löwdin's projections of the states", "program": "our DFT code", "known_error": "In our tests on 61 crystals, our DFT code and VASP agreed within 0.05 eV on a centre and 1 point on a share nine times in ten, but another choice of orbitals often changes a share by 10 to 60% of itself, and typically moves a centre by 0.1 eV, or by 0.3 for an early metal's d and 0.7 for a metal's p."}, "notes": ["Our DFT code projects the states on free atoms' orbitals, made orthogonal by Löwdin's method, and our own script averages over energy, so counts and shares are approximate.", "A shell's centre is the mean energy of the middle 80% of its filled states, over all its element's atoms, and its marks are the means around their 10% and 90% points. Its count includes its share of the bonds, so a formally empty shell has one too.", "Energies are from the valence-band top, and states are counted down to −17 eV. A shell may have gaps between its marks, so its centre is a mean and needn't be a level. Weight in a distant band can pull a mark far out, and the centre too.", "The shares of the highest filled and the lowest empty state are means over any states that are degenerate with them. Those within 0.3 eV can differ, since a flatter band nearby can outweigh that state.", "The rest of the states lies in shells that aren't named, such as most elements' outer s, or in no orbital, as between the atoms. Most metals' empty p shells aren't projected on, so their neighbours' counts and shares take in part of that weight.", "The empty d shell of Cs isn't projected on, so the other atoms' shares take in part of that weight.", "These states are calculated without spin–orbit coupling, which would split Cs 5p and Sb 5p.", "The remaining notes are on the crystal's structure and ground state.", "The gap in r²SCAN+rVV10 is typically 20 to 30% too narrow, by our tests."], "structure": {"cell": {"a": 9.494, "b": 4.069, "c": 10.014, "beta": 106.19}, "sites": [["Cs", "2e", 0.1803, 0.25, 0.2189], ["Sb", "2e", 0.6494, 0.25, 0.1338], ["Mg", "2e", 0.0984, 0.25, 0.6024], ["S", "2e", 0.1574, 0.25, 0.8584], ["S", "2e", 0.5671, 0.25, 0.8802], ["S", "2e", 0.829, 0.25, 0.4934]], "relaxed_in": "r²SCAN+rVV10", "starting_structure": "a guess, made by putting other elements into a known structure and scaling its cell"}, "values": {"filled_shells": {"Cs 5p": {"electrons_per_atom": 6.0, "centre_eV": -7.91, "lower_mark_eV": -8.3, "upper_mark_eV": -7.6}, "Sb 5s": {"electrons_per_atom": 1.9, "centre_eV": -7.69, "lower_mark_eV": -13.0, "upper_mark_eV": -0.3}, "Sb 5p": {"electrons_per_atom": 2.3, "centre_eV": null, "lower_mark_eV": null, "upper_mark_eV": -1.7}, "S 3p": {"electrons_per_atom": 5.0, "centre_eV": -1.9, "lower_mark_eV": -4.3, "upper_mark_eV": -0.6}}, "shares_within_0.3_eV_of_the_valence_band_top_percent": {"S 3p": 74, "Sb 5s": 16, "Sb 5p": 6, "the rest": 4}, "shares_within_0.3_eV_of_the_conduction_band_bottom_percent": {"Sb 5p": 63, "S 3p": 16, "Sb 5s": 1, "the rest": 20}, "shares_of_the_highest_filled_state_percent": {"S 3p": 74, "Sb 5s": 15, "Sb 5p": 8, "the rest": 3}, "shares_of_the_lowest_empty_state_percent": {"Sb 5p": 65, "S 3p": 11, "the rest": 24}}, "ground_state": {"method": "r²SCAN+rVV10", "program": "our DFT code", "energy_above_hull_meV_per_atom": 83, "magnetic_order": "none"}, "notes_on_the_results": {"notes": ["Part of Sb 5p lies far down, among the s bands, which pull its lower mark down to −11.7 eV, and can pull its centre too, which comes out at −4.11 eV, so neither is given as a value.", "The highest energy at which Cs 5p holds most of the states is −7.53 eV, with no empty range between that and the next filled states."]}, "run_times": {"this_property": ["Our DFT code, r²SCAN+rVV10 single point with density of states (12 atoms, 54 k-points, 504-point k-mesh for the density of states): 19 s on 16 vCPUs (AMD EPYC)."]}}